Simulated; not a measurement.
{"subject": "Segregation of Mg to the Σ5 (210)[001] symmetric tilt boundary of W (bcc)", "series": ["Guests at the Σ5 (210)[001] symmetric tilt boundary of W (bcc), in which the guest changes", "Mg at the grain boundaries of W (bcc), in which the boundary changes", "Mg at the Σ5 (210)[001] symmetric tilt boundary of bcc metals, in which the host changes"], "method": "Plane-wave PAW r²SCAN, at a cutoff of 330 eV, with no spin–orbit coupling, zero-point energy or entropy. The periodic cell has 146 sites and one guest for every 0.90 nm² of the boundary, 7.1 Å from its images. Its size is fixed, and its second boundary, whose atoms are held, is 13.2 Å away. The learned potential PET-MAD proposed forms at the boundary from 38 starts. r²SCAN relaxed 7 of those forms, mostly the likeliest to be lowest. The perfect crystal, in a cell of 128 sites, was searched likewise. The starts had the guest both on sites and in holes, and an atom that it replaces goes to the perfect crystal. A guest beside a vacancy wasn't tried, and a large one may lie lower there. Relaxations ran to 0.015 eV/Å, looser than the program's default, on 4 k-points with a Gaussian smearing of 0.25 eV. Each energy is a single point on 24 k-points, at a smearing of 0.15 eV, with a search for lower electronic states, extrapolated to no smearing. In those the program solves a few k-points and interpolates to the rest, which isn't its default, and the search's trials take a coarser mesh. The other cells' meshes are about as dense. The other methods are such single points on r²SCAN's lowest structures, scaled to their own volume of W: PBEsol (330 eV, lengths × 0.9952) and RPBE (330 eV, lengths × 1.0091). Neighbours are an element's atoms up to 1.25 times as far as its nearest. A segregation energy is a form's energy less that of the guest's lowest form in the perfect crystal, so a negative one means that the boundary binds it. Whether the guest would dissolve or precipitate isn't tested.", "known_errors": "In our tests on 14 cases in metals, twice the area moved the lowest segregation energy by 0.04 eV on average (6% of the mean size, and at most 0.20 eV), and the change in the work of separation by 0.05 eV on average (5% of the mean size, and at most 0.39 eV). Harder searches on other potentials found a form over 0.05 eV lower, in the bulk or at the boundary, in none of 40 random cases, and on the faces in 1 of 40.", "lab_check": "This sort missed its lab check, of segregation energies in metals. Differences between guests' enthalpies in one metal were off by 0.43 eV, or 139% of their measured size. The median of three of our higher-energy boundaries stood for a polycrystal. Ours is the lowest site's energy at 0 K, while a measurement is made hot, and averages over many sites.", "clean_boundary": {"method": "r²SCAN", "crystal": "bcc", "sigma": 5, "disorientation_deg": 36.87, "energy_J_m2": 2.856, "excess_volume_A": 0.3, "work_of_separation_J_m2": 5.21, "roomiest_hole_radius_A": 2.09, "roomiest_hole_radius_in_the_bulk_A": 1.77, "repeat_in_coincidence_cells": 4, "found_by": "A search of 7,752 trials on interatomic potentials, ranked by the learned PET-MAD, varied the grains' slide, the boundary's number of atoms and its repeat, at the crystal's composition. r²SCAN relaxed the lowest candidates, and this is the lowest of those that ended soundly, or the simplest that ties with it. Another form lies within 3% of its energy."}, "in_the_perfect_crystal": [{"form": "in place of W", "r²SCAN": {"site_without_the_guest": {"neighbours": "14 W at a mean 2.92 Å", "Voronoi_volume_A3": 15.9}, "guest_to_neighbours_A": {"W": [2.78, 2.78, 2.78, 2.78, 2.78, 2.78, 2.78, 2.78, 3.14, 3.14, 3.14, 3.14, 3.14, 3.14]}, "guest_Voronoi_volume_A3": 16.3, "largest_move_of_the_host_A": 0.04, "guest_Bader_charge_e": 1.59}}], "at_the_boundary": [{"form": "in place of W, 1.4 Å from the plane (the roomiest site)", "such_places_per_nm2": 2.23, "r²SCAN": {"site_without_the_guest": {"neighbours": "15 W at a mean 3.09 Å", "Voronoi_volume_A3": 18.7}, "guest_to_neighbours_A": {"W": [2.89, 2.89, 2.89, 2.94, 3.01, 3.09, 3.12, 3.13, 3.14, 3.16, 3.18, 3.21, 3.24, 3.49, 3.52]}, "guest_Voronoi_volume_A3": 19.6, "largest_move_of_the_host_A": 0.11, "guest_Bader_charge_e": 1.59, "segregation_energy_eV": -0.9}}, {"form": "in place of W, 1.5 Å from the plane", "such_places_per_nm2": 2.23, "r²SCAN": {"site_without_the_guest": {"neighbours": "15 W at a mean 3.08 Å", "Voronoi_volume_A3": 18.3}, "guest_to_neighbours_A": {"W": [2.89, 2.89, 2.92, 2.92, 3.06, 3.08, 3.1, 3.11, 3.14, 3.14, 3.18, 3.23, 3.23, 3.49, 3.52]}, "guest_Voronoi_volume_A3": 19.6, "largest_move_of_the_host_A": 0.56, "guest_Bader_charge_e": 1.59, "segregation_energy_eV": -0.86}}, {"form": "in place of W, 1.5 Å from the plane", "such_places_per_nm2": 2.23, "r²SCAN": {"site_without_the_guest": {"neighbours": "13 W at a mean 3.02 Å", "Voronoi_volume_A3": 18.1}, "guest_off_that_site_A": 0.35, "guest_to_neighbours_A": {"W": [2.89, 2.89, 2.89, 2.94, 3.0, 3.08, 3.11, 3.13, 3.14, 3.16, 3.18, 3.21, 3.24, 3.49, 3.53]}, "guest_Voronoi_volume_A3": 19.6, "largest_move_of_the_host_A": 0.8, "guest_Bader_charge_e": 1.59, "segregation_energy_eV": -0.83}}, {"form": "in place of W, 1.6 Å from the plane", "such_places_per_nm2": 2.23, "r²SCAN": {"site_without_the_guest": {"neighbours": "12 W at a mean 2.98 Å", "Voronoi_volume_A3": 18.0}, "guest_off_that_site_A": 0.34, "guest_to_neighbours_A": {"W": [2.79, 2.79, 2.8, 2.89, 2.93, 3.07, 3.11, 3.16, 3.17, 3.2, 3.21, 3.21, 3.43, 3.46]}, "guest_Voronoi_volume_A3": 19.1, "largest_move_of_the_host_A": 0.26, "guest_Bader_charge_e": 1.59, "segregation_energy_eV": -0.7}}, {"form": "in place of W, on the plane", "such_places_per_nm2": 2.23, "r²SCAN": {"site_without_the_guest": {"neighbours": "9 W at a mean 2.77 Å", "Voronoi_volume_A3": 16.8}, "guest_to_neighbours_A": {"W": [2.55, 2.62, 2.63, 2.73, 2.74, 2.81, 2.85, 2.87, 3.09]}, "guest_Voronoi_volume_A3": 16.8, "largest_move_of_the_host_A": 0.16, "guest_Bader_charge_e": 1.54, "segregation_energy_eV": -0.33}}, {"form": "in place of W, on the plane", "such_places_per_nm2": 1.11, "r²SCAN": {"site_without_the_guest": {"neighbours": "8 W at a mean 2.71 Å", "Voronoi_volume_A3": 16.7}, "guest_off_that_site_A": 0.59, "guest_to_neighbours_A": {"W": [2.54, 2.62, 2.62, 2.72, 2.74, 2.81, 2.87, 2.87, 3.1]}, "guest_Voronoi_volume_A3": 16.8, "largest_move_of_the_host_A": 0.49, "guest_Bader_charge_e": 1.54, "segregation_energy_eV": -0.31}}, {"form": "in place of W, 2.5 Å from the plane (the tightest site)", "such_places_per_nm2": 2.23, "r²SCAN": {"site_without_the_guest": {"neighbours": "13 W at a mean 2.87 Å", "Voronoi_volume_A3": 15.5}, "guest_to_neighbours_A": {"W": [2.65, 2.67, 2.67, 2.69, 2.78, 2.78, 2.87, 2.88, 2.99, 3.05, 3.13, 3.14, 3.18]}, "guest_Voronoi_volume_A3": 15.9, "largest_move_of_the_host_A": 0.18, "guest_Bader_charge_e": 1.57, "segregation_energy_eV": -0.22}}], "lowest_form": {"segregation_energy_eV": {"r²SCAN": -0.9, "PBEsol": -0.73, "RPBE": -0.8}, "agreement": "The methods agree on the sign. In r²SCAN, PBEsol and RPBE the boundary binds the guest. They span 0.17 eV, or 19% of the largest."}, "cohesion": {"method": "The cell is parted at the weakest cut that was found for the clean boundary (others may be as weak) by 13 Å of vacuum, with a dipole correction, and relaxed. The change in the work of separation is the guest's energy on the faces less that in its lowest form at the boundary (Rice and Wang's measure), so a positive one strengthens it and a negative one embrittles it. This is ideal brittle parting, with no plasticity, and it matters only as far as the guest gathers there. r²SCAN relaxed 5 of the potential's forms on the faces.", "lab_check": "This sort passed its lab check, of the sign of a guest's effect on cohesion in metals. Most of those measurements are loose, and the size of the change is unchecked.", "with_the_guest_in_its_lowest_form_on_or_just_under_either_face": {"form": "in place of W, 0.4 Å beyond the outermost plane of a face", "r²SCAN": {"site_without_the_guest": {"neighbours": "7 W at a mean 2.80 Å"}, "guest_off_that_site_A": 0.51, "guest_to_neighbours_A": {"W": [2.91, 2.91, 2.94, 2.94, 3.17, 3.17, 3.21, 3.43]}, "largest_move_of_the_host_A": 0.08, "guest_Bader_charge_e": 1.33, "change_in_work_function_eV": -0.16, "segregation_energy_eV": -2.94}, "change_in_work_of_separation_eV_per_guest": {"r²SCAN": -2.04, "PBEsol": -2.21, "RPBE": -1.92}, "at_this_coverage": {"r²SCAN": {"J_m2": -0.36, "percent_of_the_clean_work": -7.0}}, "agreement": "The methods agree on the sign. In r²SCAN, PBEsol and RPBE it lowers the work of separation of the boundary. They span 0.29 eV, or 13% of the largest."}, "with_the_guest_left_where_that_cut_finds_it": {"form": "in place of W, 0.8 Å beneath the outermost plane of a face, though open to the vacuum", "r²SCAN": {"site_without_the_guest": {"neighbours": "10 W at a mean 2.89 Å"}, "guest_off_that_site_A": 0.52, "guest_to_neighbours_A": {"W": [2.89, 2.89, 2.9, 2.9, 3.1, 3.1, 3.17, 3.17, 3.42, 3.5]}, "largest_move_of_the_host_A": 0.12, "guest_Bader_charge_e": 1.48, "change_in_work_function_eV": -0.05, "segregation_energy_eV": -1.57}, "change_in_work_of_separation_eV_per_guest": {"r²SCAN": -0.67, "PBEsol": -0.79, "RPBE": -0.65}, "at_this_coverage": {"r²SCAN": {"J_m2": -0.12, "percent_of_the_clean_work": -2.3}}, "agreement": "The methods agree on the sign. In r²SCAN, PBEsol and RPBE it lowers the work of this parting, which isn't the easiest. They span 0.14 eV, or 18% of the largest."}}, "structure": {"about": "The lowest form at the boundary, relaxed in r²SCAN, in Å, from the guest outwards. The boundary is normal to z.", "cell": [[12.676, 0.0, 0.0], [0.0, 7.086, 0.0], [0.0, 0.0, 26.468]], "atoms": "Mg 0.00 0.00 0.00; W 1.64 2.37 0.13; W -1.61 2.40 0.14; W -1.65 -2.07 -1.17; W 1.71 -2.05 -1.23; W 1.22 -2.40 1.33; W -1.57 0.78 -2.54; W -3.10 0.06 -0.33; W 1.62 0.78 -2.56; W -1.41 -2.40 1.45; W 3.14 0.07 -0.35; W -0.01 2.25 2.24; W 1.62 0.09 2.77; W -1.64 0.11 2.79; W 0.02 2.91 -1.92; W 0.02 -1.31 -3.27; W -0.01 -1.96 3.68; W 3.14 2.29 2.23; W -3.15 2.29 2.24; W 3.73 -2.34 1.07; W -3.90 -2.29 1.15; W -3.18 2.93 -1.95; W -3.14 -1.32 -3.33; W 3.22 2.93 -1.96; W 3.19 -1.32 -3.35; W 0.02 1.50 -4.71; W -0.02 0.81 4.98; W 3.12 -2.03 3.60; W -3.17 -2.01 3.65; W -4.77 2.30 0.11; W 4.78 2.27 0.10; W -4.75 -2.01 -1.33; W 4.78 -2.00 -1.35; W 1.55 2.95 4.31; W 4.78 0.00 2.61; W -1.58 2.95 4.31; W -4.74 0.79 -2.60; W -4.80 0.02 2.63; W 4.78 0.79 -2.62; W -1.56 -3.45 -4.02; W 1.61 -3.45 -4.04; W -1.56 -0.62 -5.41; W 1.61 -0.62 -5.43; W -3.15 1.50 -4.72; W 3.15 0.78 4.93; W 3.19 1.50 -4.73; W -3.18 0.79 4.95; W 1.57 -1.31 5.70; W -1.60 -1.31 5.71; W -6.31 0.11 -0.40; W 0.03 -2.73 -6.14; W 6.28 -2.37 0.84; W 4.73 2.92 4.27; W -4.76 2.92 4.28; W 6.34 2.33 2.20; W -4.73 -3.45 -4.08; W 4.78 -3.45 -4.09; W -6.33 2.94 -1.98; W -4.73 -0.61 -5.47; W -6.32 -1.31 -3.37; W 4.78 -0.61 -5.49; W -0.02 -3.44 6.44; W -1.56 2.22 -6.80; W 1.61 2.22 -6.82; W 1.57 1.51 7.08; W -1.60 1.51 7.09; W -3.14 -2.73 -6.17; W 3.19 -2.73 -6.18; W 4.74 -1.32 5.64; W 6.32 -2.06 3.46; W -4.78 -1.31 5.66; W 0.03 0.08 -7.53; W -0.02 -0.61 7.83; W 3.15 -3.45 6.39; W -3.18 -3.45 6.41; W 6.32 0.77 4.88; W -6.31 1.51 -4.76; W -3.15 0.08 -7.55; W 3.20 0.09 -7.58; W 3.15 -0.61 7.78; W -3.19 -0.61 7.80; W -4.73 2.22 -6.86; W 4.74 1.51 7.05; W -4.77 1.51 7.06; W -1.56 -2.02 -8.28; W 4.78 2.22 -6.88; W 1.61 -2.02 -8.30; W 1.57 -2.73 8.53; W -1.60 -2.73 8.54; W -6.31 -2.73 -6.20; W 0.01 2.92 -8.92; W -0.02 2.23 9.23; W 6.32 -3.45 6.36; W -1.56 0.77 -9.54; W 1.60 0.78 -9.58; W -4.73 -2.01 -8.32; W 4.78 -2.00 -8.36; W -6.31 0.09 -7.61; W -3.12 2.93 -8.94; W 3.18 2.93 -8.96; W 3.15 2.22 9.17; W -3.19 2.23 9.20; W 6.32 -0.62 7.76; W 1.56 0.09 9.93; W -1.60 0.10 9.95; W 4.74 -2.73 8.49; W -4.77 -2.73 8.51; W 0.05 -1.34 -10.50; W -4.68 0.80 -9.67; W -0.02 -2.00 10.70; W 4.77 0.83 -9.77; W 4.74 0.08 9.88; W -4.77 0.09 9.90; W -3.17 -1.31 -10.54; W 3.23 -1.27 -10.60; W 3.15 -2.02 10.64; W -3.19 -2.00 10.67; W 6.32 2.23 9.15; W -6.30 2.93 -8.97; W -1.56 -3.49 -11.00; W 1.58 -3.53 -11.00; W 1.58 2.93 11.30; W -0.12 1.14 -11.74; W -1.61 2.94 11.32; W -0.01 0.83 12.11; W -2.70 1.13 -11.92; W 2.38 1.03 -12.06; W 3.17 0.78 11.92; W -6.33 -1.23 -10.63; W -3.24 0.80 12.01; W -4.71 -3.52 -11.01; W 4.76 3.52 -11.03; W 6.32 -2.02 10.62; W 4.75 2.92 11.27; W -4.79 2.93 11.29; W 1.53 -1.27 12.94; W -1.58 -1.23 12.98; W -5.22 1.13 -12.20; W 4.88 1.14 -12.38; W 6.32 0.77 11.89; W 0.01 3.52 -13.09; W 4.72 -1.34 12.84; W -4.75 -1.31 12.89; W -3.20 -3.52 -13.11; W 3.18 -3.53 -13.12; W 6.32 -3.49 -13.13"}, "run_times": ["relaxations with the learned potential PET-MAD, which propose the guest's sites, 3 runs (128 to 146 atoms): 105 to 116 s each on 16 vCPUs (AMD EPYC, Intel Xeon).", "r²SCAN relaxation, 23 runs (128 to 147 atoms): 111 to 1,462 s each on 8 vCPUs (AMD EPYC, AMD EPYC 9755, Intel Xeon, Intel Xeon 6975P-C, Intel Xeon Platinum 8488C).", "r²SCAN single point, with a search for lower electronic states, in the DFT code (128 atoms): 31 s on one H200.", "r²SCAN single point, with a search for lower electronic states, in the DFT code, 9 runs (128 to 146 atoms): 509 to 2,020 s each on 16 vCPUs (AMD EPYC, Intel Xeon, Intel Xeon 6975P-C, Intel Xeon Platinum 8259CL).", "PBEsol stresses of the perfect crystal, for its lattice, in the DFT code (1 atoms): 4 s on 16 vCPUs (AMD EPYC).", "PBEsol single point, with a search for lower electronic states, in the DFT code (128 atoms): 179 s on 16 vCPUs (Intel Xeon 6975P-C).", "PBEsol single point, with a search for lower electronic states, in the DFT code (128 atoms): 14 s on one H200.", "RPBE stresses of the perfect crystal, for its lattice, in the DFT code (1 atoms): 5 s on 16 vCPUs (AMD EPYC).", "RPBE single point, with a search for lower electronic states, in the DFT code (128 atoms): 219 s on 16 vCPUs (Intel Xeon).", "RPBE single point, with a search for lower electronic states, in the DFT code (128 atoms): 12 s on one H200.", "PBEsol single point, with a search for lower electronic states, in the DFT code, 5 runs (146 atoms): 22 to 31 s each on one H100.", "RPBE single point, with a search for lower electronic states, in the DFT code, 5 runs (146 atoms): 19 to 35 s each on one H100.", "r²SCAN single point, with a search for lower electronic states, in the DFT code, 4 runs (146 to 147 atoms): 53 to 85 s each on one H100."]}